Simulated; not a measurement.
{"material": "P-6m2 ZrTe(11-20) on P-42₁m BaTe₃(100)", "family": "metals on semiconductors and insulators", "design": {"substrate": "BaTe3", "film": "ZrTe", "fit": 1}, "method": "One abrupt interface between two stoichiometric slabs in vacuum, at 0 K, with the film strained to the substrate. Indices are on the axes of each space group's standard setting. Each crystal was relaxed beforehand in r²SCAN+rVV10 in VASP. The learned potential PET-MAD ranked its faces and endings, and with D3 chose the arrangement, and but for magnetic metals and some other magnets set the film's thinning and inner displacements and each slab's far face, which DFT holds as they are. r²SCAN+rVV10 in our DFT code (PAW, 480 eV, dipole correction) relaxed up to 6 Å on each side of the interface, and the same atoms of each slab alone, for up to three pairs of endings. The values are those of the pair with the highest work of separation less the cost of its two cuts, which is the potential's less what the bare slabs gain in DFT. Band edges are those of the unstrained bulk crystals in HSE06, plus any spin–orbit shift from r²SCAN in VASP, lined up by the atoms' potentials in each slab's middle, and followed to the interface along any field there.", "check_against_measurements": {"summary": "The barriers were compared with published measurements on 249 pairs, whatever face was measured and with a pair's two barriers related by its measured gap, and were 0.45 eV off for electrons and 0.53 for holes (root mean square), with the largest misses on wide gaps. Their differences between two substrates under one metal beat predicting none, though for electrons only narrowly without the gaps of over 5 eV, but those between two metals on one substrate didn't: they were 0.44 eV off against 0.38, though 70% of those measured at 0.2 eV or more had the right sign. The works were compared with those of 62 pairs, mostly from liquid drops on ceramics or glass and then raised by 28% (the median by which the solid metals' calculated surface energies exceed their liquids' measured surface tensions), and were 0.76 J/m² too high on average, most of all on nitrides, SiC and diamond, and their differences were worse than predicting none (1.04 against 0.54 J/m²). The dipole is unchecked. Where two metals' barriers were calculated to differ by 0.65 eV or more, the measured difference was typically a third of that, so a ranking of metals is the calculation's, and may not hold in real contacts. The 25 electron barriers that were calculated at 0.6 eV or less, with 1.5 eV or more for holes, were 0.5 eV too low on average. About a fifth of the library was added after this comparison: most of its magnets, ordered alloys and semimetals, every crystal of over 24 atoms, and those with Pr, Nd or a noble gas. Eleven electron barriers with those metals, seven of them Cr's, were then 0.77 eV off, or 0.43 without Cr on BN, which was 2.2 eV too low. Three more were stopped unfinished.", "properties": {"electron barrier": {"bar": "missed, with an error in a change of substrate of 0.63 eV, against a bar of 0.40 and 1.31 for predicting no change", "least_change_taken_as_resolved": "0.65 eV"}, "hole barrier": {"bar": "missed, with an error in a change of substrate of 0.80 eV, against a bar of 0.40 and 1.71 for predicting no change", "least_change_taken_as_resolved": "0.8 eV"}}, "failed": {"a barrier's change between two metals on one substrate": "an error of 0.44 eV, against a bar of 0.40 and 0.38 for predicting no change", "work of separation": "an error in a change of 1.04 J/m², against a bar of 0.45 and 0.54 for predicting no change"}}, "known_limit": "Against measurements of liquid metals on crystals with a gap, this method's works of separation did worse than predicting no change. They are those of ideal, clean faces, and can be many times the measured ones, above all on diamond, SiC and nitrides.", "warnings": ["Nothing tests how far the two crystals would react in time, or whether this interface could be grown. Other faces, endings or oxygen contents can give very different values."], "caution": "Some of these results are doubtful; see the notes after them.", "substrate": {"formula": "BaTe3", "space_group": "P-42_1m", "lattice_lengths_A": [7.971, 7.971, 4.426], "face": "(100)", "cells_in_the_ending": 1, "outer_planes_before_relaxing": "Te, BaTe at 1.6 Å", "on_the_relaxed_bare_face": "each element's outermost atom lies at a depth of 0.0 Å for Te and 2.0 Å for Ba", "hse06_gap_eV": 1.38, "r2scan_rvv10_gap_without_spin_orbit_coupling_eV": 1.07, "spin_orbit_coupling_included": true, "bare_ionisation_energy_eV": 5.68, "bare_electron_affinity_eV": 4.29}, "film": {"formula": "ZrTe", "space_group": "P-6m2", "lattice_lengths_A": [3.785, 3.785, 3.873], "face": "(11-20)", "cells_in_the_ending": 1, "outer_planes_before_relaxing": "ZrTe, ZrTe at 1.9 Å", "on_the_relaxed_bare_face": "each element's outermost atom lies at a depth of 0.0 Å for Te and 0.8 Å for Zr", "note": "The lattice lengths are the unstrained crystal's, and the bare levels the strained film's.", "bare_work_function_eV": 3.7}, "fit": "4 cells of ZrTe(11-20) on 3 of BaTe₃(100), with [0001] along [010], in 105.8 Å² and 128 atoms; the film is strained by +2.9% and +1.3% in the plane and −1.9% along its normal", "values": {"electron_barrier_eV": 0.45, "hole_barrier_eV": 0.93, "work_of_separation_J_per_m2": 1.32, "shortest_distance_across_A": 2.84, "interface_dipole_eV": -1.05}, "standard_errors": {}, "definitions": {"electron_barrier_eV": "The substrate's conduction edge less the Fermi level.", "hole_barrier_eV": "The Fermi level less the substrate's valence edge.", "work_of_separation_J_per_m2": "The energy to part the interface into two relaxed slabs, with the film still strained.", "shortest_distance_across_A": "The shortest distance between an atom of the substrate and one of the film.", "interface_dipole_eV": "How far joining raises the film's levels against the substrate's, from where a common vacuum level puts them."}, "search": ["the learned potential PET-MAD, with D3's dispersion, relaxed 32 placings, and has a work of separation of 1.42 J/m² for this one", "BaTe₃ ends, before relaxing and in one cell of its face, in Te, BaTe at 1.6 Å", "ZrTe ends, before relaxing and in one cell of its face, in ZrTe, ZrTe at 1.9 Å"], "other_endings": [], "bonding": "shortest distance across 2.84 Å (Zr–Te, the film's atom first); contacts within 1.17 times their covalent radii and 0.7 Å of both atoms' shortest: Zr–Te 8.5 per nm² at 2.84–3.23 Å", "structure": {"cell_A": [[0.0, 7.971, 0.0], [-13.279, 0.0, 0.0], [0.0, 0.0, 50.4]], "symbols": "Te Ba Te Te Te Ba Te Te Te Ba Te Te Te Ba Te Te Te Ba Te Te Te Ba Te Te Te Ba Te Te Te Ba Te Te Te Ba Te Te Te Ba Te Te Te Ba Te Te Te Ba Te Te Te Ba Te Te Te Ba Te Te Te Ba Te Te Te Ba Te Te Te Ba Te Te Te Ba Te Te Zr Te Zr Te Zr Te Zr Te Zr Te Zr Te Zr Te Zr Te Zr Te Zr Te Zr Te Zr Te Zr Te Zr Te Zr Te Zr Te Zr Te Zr Te Zr Te Zr Te Zr Te Zr Te Zr Te Zr Te Zr Te Zr Te Zr Te Zr Te", "substrate_atoms": 72, "positions_from_the_learned_potential_A": [[-6.67, 1.98, 6.74], [-8.85, 3.97, 8.74], [-4.92, 0.34, 8.18], [-6.6, 6.57, 9.8], [-6.63, 2.36, 10.87], [-8.85, 0.0, 12.42], [-8.32, 3.99, 12.42], [-6.66, 5.59, 14.02], [-6.62, 1.6, 14.8], [-8.85, 3.99, 16.4], [-4.96, 0.0, 16.4], [-6.62, 6.37, 18.0], [-6.66, 2.38, 18.79], [-8.85, 0.0, 20.39], [-8.32, 3.99, 20.39], [-6.66, 5.59, 21.99], [-6.62, 1.6, 22.77], [-8.85, 3.99, 24.37], [-4.96, 0.0, 24.37], [-6.65, 6.31, 26.01], [-6.83, 2.43, 26.73], [-8.94, 0.13, 28.38], [-8.79, 3.76, 28.22], [-5.52, 6.11, 30.38], [-2.25, 1.98, 6.74], [-4.42, 3.97, 8.74], [-0.5, 0.34, 8.18], [-2.17, 6.57, 9.8], [-2.2, 2.36, 10.87], [-4.43, 0.0, 12.42], [-3.89, 3.99, 12.42], [-2.23, 5.59, 14.02], [-2.2, 1.6, 14.8], [-4.43, 3.99, 16.4], [-0.54, 0.0, 16.4], [-2.2, 6.37, 18.0], [-2.23, 2.38, 18.79], [-4.43, 0.0, 20.39], [-3.89, 3.99, 20.39], [-2.23, 5.59, 21.99], [-2.2, 1.6, 22.77], [-4.43, 3.99, 24.37], [-0.54, 0.0, 24.37], [-2.1, 6.3, 26.05], [-2.2, 2.64, 27.02], [-4.4, 0.14, 27.83], [-5.48, 1.94, 30.45], [-3.39, 4.57, 28.92], [-11.1, 1.98, 6.74], [-13.28, 3.97, 8.74], [-9.35, 0.34, 8.18], [-11.03, 6.57, 9.8], [-11.06, 2.36, 10.87], [0.0, 0.0, 12.42], [-12.74, 3.99, 12.42], [-11.08, 5.59, 14.02], [-11.05, 1.6, 14.8], [0.0, 3.99, 16.4], [-9.39, 0.0, 16.4], [-11.05, 6.37, 18.0], [-11.08, 2.38, 18.79], [0.0, 0.0, 20.39], [-12.74, 3.99, 20.39], [-11.08, 5.59, 21.99], [-11.05, 1.6, 22.77], [0.0, 3.99, 24.37], [-9.39, 0.0, 24.37], [-11.04, 6.43, 26.04], [-10.98, 2.71, 26.86], [-0.02, 0.2, 28.08], [-11.76, 2.02, 30.41], [-11.58, 6.04, 30.2], [-10.47, 4.06, 42.75], [-8.57, 6.04, 43.66], [-7.75, 4.05, 41.46], [-5.51, 6.05, 41.5], [-11.02, 4.05, 39.6], [-8.84, 6.04, 39.61], [-7.76, 4.05, 37.75], [-5.56, 6.04, 37.75], [-11.05, 4.05, 35.92], [-8.88, 6.05, 35.9], [-7.76, 4.05, 34.1], [-5.46, 5.97, 34.01], [-4.19, 4.05, 31.99], [-8.61, 6.07, 32.12], [-3.83, 4.06, 42.75], [-1.93, 6.04, 43.66], [-1.11, 4.05, 41.46], [-12.15, 6.05, 41.5], [-4.38, 4.05, 39.6], [-2.2, 6.04, 39.61], [-1.12, 4.05, 37.75], [-12.2, 6.04, 37.75], [-4.39, 4.05, 35.95], [-2.22, 6.05, 35.88], [-1.17, 4.06, 33.99], [-12.17, 6.01, 34.0], [-10.8, 4.05, 32.22], [-1.99, 6.12, 31.99], [-10.47, 0.07, 42.75], [-8.57, 2.06, 43.66], [-7.75, 0.07, 41.46], [-5.51, 2.06, 41.5], [-11.02, 0.07, 39.6], [-8.84, 2.06, 39.61], [-7.76, 0.07, 37.75], [-5.56, 2.06, 37.75], [-11.08, 0.06, 35.91], [-8.88, 2.05, 35.9], [-7.68, 0.06, 34.12], [-5.47, 2.12, 34.02], [-4.27, 0.08, 32.24], [-8.63, 2.02, 32.12], [-3.83, 0.07, 42.75], [-1.93, 2.06, 43.66], [-1.11, 0.07, 41.46], [-12.15, 2.06, 41.5], [-4.38, 0.07, 39.6], [-2.2, 2.06, 39.61], [-1.12, 0.07, 37.75], [-12.2, 2.06, 37.75], [-4.42, 0.07, 35.9], [-2.23, 2.06, 35.88], [-1.12, 0.08, 34.05], [-12.16, 2.09, 34.03], [-10.84, 0.05, 32.27], [-2.0, 2.03, 31.98]], "relaxed_positions_A": [[-6.67, 1.98, 6.74], [-8.85, 3.97, 8.74], [-4.92, 0.34, 8.18], [-6.6, 6.57, 9.8], [-6.63, 2.36, 10.87], [-8.85, 0.0, 12.42], [-8.32, 3.99, 12.42], [-6.66, 5.59, 14.02], [-6.62, 1.6, 14.8], [-8.85, 3.99, 16.4], [-4.96, 0.0, 16.4], [-6.62, 6.37, 18.0], [-6.66, 2.38, 18.79], [-8.85, 0.0, 20.39], [-8.32, 3.99, 20.39], [-6.66, 5.59, 21.99], [-6.62, 1.6, 22.77], [-8.85, 3.99, 24.37], [-4.96, 0.0, 24.37], [-6.64, 6.35, 25.99], [-6.84, 2.44, 26.71], [-8.87, 0.09, 28.42], [-8.78, 3.74, 28.23], [-5.59, 6.12, 30.38], [-2.25, 1.98, 6.74], [-4.42, 3.97, 8.74], [-0.5, 0.34, 8.18], [-2.17, 6.57, 9.8], [-2.2, 2.36, 10.87], [-4.43, 0.0, 12.42], [-3.89, 3.99, 12.42], [-2.23, 5.59, 14.02], [-2.2, 1.6, 14.8], [-4.43, 3.99, 16.4], [-0.54, 0.0, 16.4], [-2.2, 6.37, 18.0], [-2.23, 2.38, 18.79], [-4.43, 0.0, 20.39], [-3.89, 3.99, 20.39], [-2.23, 5.59, 21.99], [-2.2, 1.6, 22.77], [-4.43, 3.99, 24.37], [-0.54, 0.0, 24.37], [-2.1, 6.31, 26.03], [-2.16, 2.65, 26.98], [-4.36, 0.21, 27.87], [-5.64, 1.9, 30.51], [-3.56, 4.52, 28.91], [-11.1, 1.98, 6.74], [-13.28, 3.97, 8.74], [-9.35, 0.34, 8.18], [-11.03, 6.57, 9.8], [-11.06, 2.36, 10.87], [0.0, 0.0, 12.42], [-12.74, 3.99, 12.42], [-11.08, 5.59, 14.02], [-11.05, 1.6, 14.8], [0.0, 3.99, 16.4], [-9.39, 0.0, 16.4], [-11.05, 6.37, 18.0], [-11.08, 2.38, 18.79], [0.0, 0.0, 20.39], [-12.74, 3.99, 20.39], [-11.08, 5.59, 21.99], [-11.05, 1.6, 22.77], [0.0, 3.99, 24.37], [-9.39, 0.0, 24.37], [-11.01, 6.44, 26.03], [-10.92, 2.66, 26.83], [0.0, 0.25, 28.03], [-11.89, 2.09, 30.41], [-11.68, 6.06, 30.17], [-10.44, 4.09, 42.79], [-8.54, 6.08, 43.69], [-7.72, 4.09, 41.5], [-5.48, 6.09, 41.54], [-10.98, 4.09, 39.63], [-8.8, 6.08, 39.65], [-7.72, 4.09, 37.78], [-5.53, 6.08, 37.78], [-11.03, 4.09, 35.94], [-8.86, 6.09, 35.94], [-7.77, 4.09, 34.12], [-5.48, 6.03, 34.04], [-4.25, 4.07, 32.03], [-8.7, 6.11, 32.15], [-3.8, 4.09, 42.79], [-1.9, 6.08, 43.69], [-1.08, 4.09, 41.5], [-12.12, 6.09, 41.54], [-4.34, 4.09, 39.63], [-2.17, 6.08, 39.65], [-1.08, 4.09, 37.78], [-12.17, 6.08, 37.78], [-4.37, 4.09, 35.96], [-2.21, 6.08, 35.92], [-1.19, 4.09, 34.02], [-12.18, 6.07, 34.03], [-10.9, 4.1, 32.22], [-2.07, 6.13, 32.03], [-10.44, 0.11, 42.79], [-8.54, 2.1, 43.69], [-7.72, 0.11, 41.5], [-5.48, 2.1, 41.54], [-10.98, 0.11, 39.63], [-8.8, 2.1, 39.65], [-7.72, 0.1, 37.78], [-5.53, 2.1, 37.78], [-11.05, 0.1, 35.94], [-8.86, 2.09, 35.95], [-7.72, 0.1, 34.13], [-5.48, 2.16, 34.05], [-4.3, 0.11, 32.26], [-8.75, 2.09, 32.16], [-3.8, 0.11, 42.79], [-1.9, 2.1, 43.69], [-1.08, 0.11, 41.5], [-12.12, 2.1, 41.54], [-4.34, 0.11, 39.63], [-2.17, 2.1, 39.65], [-1.08, 0.1, 37.78], [-12.17, 2.1, 37.78], [-4.39, 0.1, 35.93], [-2.21, 2.1, 35.92], [-1.17, 0.11, 34.06], [-12.18, 2.11, 34.06], [-10.92, 0.1, 32.24], [-2.1, 2.05, 32.01]], "largest_force_eV_per_A": 0.038}, "notes_on_the_results": {"warnings": ["The joined cell has rearranged, moving an atom of Te in BaTe₃ by 3.5 Å, and another search could end elsewhere.", "The crystals have begun to react or mix, and the values include that. These atoms have lost at least half of their shortest bonds to their own crystal, and are bonded to the other: 3 Te of BaTe₃ (from Te to Zr)."]}, "run_times": ["structure search with the learned potential PET-MAD and D3 (128 atoms): 395 s on 16 vCPUs (AMD EPYC).", "r²SCAN+rVV10 potentials and edges of a bulk crystal in our DFT code (8 atoms): 6 s on 16 vCPUs (AMD EPYC).", "HSE06 band edges of a bulk crystal in our DFT code (8 atoms): 32 s on 16 vCPUs (Intel Xeon).", "r²SCAN+rVV10 relaxation of a slab in our DFT code, 3 runs (56 to 128 atoms): 83 to 311 s each on 16 vCPUs (AMD EPYC, Intel Xeon).", "r²SCAN+rVV10 single point of a slab in our DFT code, 3 runs (56 to 128 atoms): 50 to 377 s each on 16 vCPUs (AMD EPYC)."]}